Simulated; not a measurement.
{"property": "migration barrier, by several methods", "host": "GaN", "host_structure": "wurtzite", "defect": "vacancy of N", "charge": 3, "unpaired_electrons": 0, "definition": "One hop of an atom of N into the fully charged vacancy, over the shortest distance between two sites of that element (in r²SCAN's perfect crystal, 3.18 Å), counted from the lower of its two ends. It had one elastic band, and no other path or form was sought, so it needn't be the barrier to long-range diffusion. That charge needn't be the stable one. This hop runs at 35° to the c axis, which lies along z.", "in_every_method": "The structures are r²SCAN's, in fixed supercells on the host's r²SCAN lattice, and the other methods' values are at those. A method shares the doubts of those that it builds on. There is no zero-point, thermal or spin–orbit term, and the two functionals have no added dispersion term. The supercells have no spin polarisation. A charged cell has a uniform background, and no correction, which would nearly cancel in a barrier.", "check_against_measurements": "The measured barriers were in cubic halides, LiH, MgO and SrTiO₃, and all but one were under 1 eV, so they say little of other oxides, nitrides or higher charges, whose errors may be several times as large.", "methods": [{"method": "r²SCAN", "program": "dft", "how": "Plane-wave PAW DFT at 520 eV, in 300 sites. The structures were relaxed with one mean-value k-point, and the value is from single points with 2×2×2 k-points.", "known_error": "It missed 18 measured barriers of vacancies in simple salts and oxides by 0.10 eV on average (at worst 0.34 too low).", "barrier_eV": 2.92, "energies_of_the_band's_images_as_relaxed_eV": [0.0, 0.9, 1.76, 2.92, 1.84, 0.52, 0.0]}, {"method": "HSE06", "program": "dft", "how": "r²SCAN's value, plus the change from r²SCAN to HSE06 in self-consistent single points, in 96 sites at 520 eV with 2×2×2 k-points.", "known_error": "It missed 18 measured barriers of vacancies in simple salts and oxides by 0.12 eV on average (at worst 0.38 too low).", "barrier_eV": 2.96}, {"method": "RPA+ on r²SCAN's orbitals", "program": "dft", "how": "r²SCAN's value, plus the change from r²SCAN to exact exchange with random-phase correlation and a local short-range correction, evaluated once on r²SCAN's orbitals. That is for the whole cell of 96 sites at 500 eV, without the cores' correlation, at the one k-point (½, ½, 0).", "known_error": "It missed 18 measured barriers of vacancies in simple salts and oxides by 0.09 eV on average (at worst 0.33 too low). Another k-point moved its change by up to 0.24 eV in a test with a small gap, and by 0.03 or less in four others.", "barrier_eV": 2.92, "each_run_with_its_scf": ["28.4 minutes on 32 vCPUs, with 26 GiB", "29.7 minutes on 32 vCPUs, with 26 GiB"]}, {"method": "RPA+ on HSE06's orbitals", "program": "dft", "how": "HSE06's value, plus the change from HSE06 to exact exchange with random-phase correlation and a local short-range correction, evaluated once on HSE06's orbitals. That is for the whole cell of 96 sites at 500 eV, without the cores' correlation, at the one k-point (½, ½, 0).", "known_error": "It missed 18 measured barriers of vacancies in simple salts and oxides by 0.09 eV on average (at worst 0.34 too low). Other k-points moved its change by up to 0.05 eV in five hops in Si and Ge.", "barrier_eV": 2.94, "each_run_with_its_scf": ["34.5 minutes on 32 vCPUs, with 34 GiB", "34.2 minutes on 32 vCPUs, with 34 GiB"]}, {"method": "CCSD(T) embedded in RPA+", "program": "dft", "how": "The value in RPA+ on HSE06's orbitals, plus the change when coupled cluster with singles, doubles and perturbative triples replaces it for 58 electrons on and around 1 N and 5 Ga, in the same cell and at the same k-point. It keeps about 8 to 11 virtual natural orbitals for each occupied one, with an MP2 correction for more. The rest of the crystal stays in RPA+.", "known_error": "It missed 18 measured barriers of vacancies in simple salts and oxides by 0.09 eV on average (at worst 0.34 too low). A larger region or more virtual orbitals moved it by up to 0.03 eV in five simple closed-shell hops.", "barrier_eV": 2.97, "each_run_with_its_scf_and_rpa": ["75.3 minutes on 32 vCPUs, with 40 GiB", "61.4 minutes on 32 vCPUs, with 39 GiB"]}], "warnings_in_those_runs": {"correlation_precision": "With these settings, the correlated method runs partly below double precision."}, "structures": {"about": "r²SCAN's places in the smaller cell, in Å, of the atoms near the change, at the minimum and then at the saddle, where like atoms are paired by nearness. A star marks CCSD(T)'s region.", "unit_cell_ang": [[3.183, 0.0, 0.0], [-1.592, 2.757, 0.0], [0.0, 0.0, 5.183]], "supercell_ang": [[0.0, 0.0, -10.367], [9.549, -5.513, 0.0], [-9.549, -5.513, 0.0]], "atoms": ["N* 0.00 0.00 0.00 → 0.59 -0.81 1.71", "Ga* 1.61 -0.93 0.20 → 1.87 -1.08 0.50", "Ga* -0.30 0.18 3.37 → -0.18 0.07 3.19", "Ga* 0.02 1.85 0.62 → 0.04 2.11 0.80", "Ga* -1.59 -0.94 0.62 → -1.54 -1.07 0.88", "Ga* -0.02 0.01 -2.00 → 0.03 -0.02 -2.39", "N -1.58 -0.94 2.59 → -1.79 -0.93 2.76", "Ga 1.61 -3.14 3.37 → 1.51 -2.93 3.21", "N 1.61 -2.79 0.00 → 1.67 -2.86 -0.09", "N 0.02 1.84 2.59 → -0.05 1.93 2.67", "N 0.01 -3.69 2.59 → -0.06 -3.72 2.58", "Ga 0.00 -3.70 0.62 → 0.05 -3.69 0.63", "N -1.58 2.74 0.01 → -1.55 2.73 0.01", "N -3.16 -0.01 0.01 → -3.02 -0.05 0.05", "N 0.02 1.84 -2.58 → 0.03 1.84 -2.60", "N -1.59 -0.93 -2.58 → -1.57 -0.94 -2.61", "N 1.61 -0.93 -2.57 → 1.65 -0.95 -2.62", "N 1.61 2.75 0.01 → 1.63 2.72 0.00", "N -1.57 -2.77 0.01 → -1.53 -2.77 0.01", "N 3.22 0.00 0.00 → 3.28 0.00 -0.05"]}, "run_times": ["r²SCAN relaxation of the crystal, in the DFT code (4 atoms): 11 s on 16 vCPUs (AMD EPYC).", "r²SCAN relaxation, in the DFT code, 4 runs (95 to 299 atoms): 28 to 178 s each on 16 vCPUs (AMD EPYC).", "r²SCAN elastic band, in the DFT code, 2 runs (95 to 299 atoms): 66 to 443 s each on 32 vCPUs (AMD EPYC).", "r²SCAN single point, in the DFT code, 4 runs (95 to 299 atoms): 25 to 445 s each on 16 vCPUs (AMD EPYC).", "HSE06 single point, in the DFT code, 2 runs (95 atoms): 163 to 185 s each on 16 vCPUs (AMD EPYC).", "RPA+ single point on r²SCAN's orbitals, in the DFT code, 2 runs (95 atoms): 1,705 to 1,782 s each on 32 vCPUs (AMD EPYC).", "RPA+ single point on HSE06's orbitals, in the DFT code, 2 runs (95 atoms): 2,052 to 2,074 s each on 32 vCPUs (AMD EPYC).", "CCSD(T) within RPA+ single point on HSE06's orbitals, in the DFT code, 2 runs (95 atoms): 3,685 to 4,523 s each on 32 vCPUs (AMD EPYC)."]}